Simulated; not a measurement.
{"material": "amorphous Si₆₀Ta₃₄Al₆ oxynitride with 10% N", "family": "silicate, aluminate and oxynitride glasses", "design": {"Al": 6, "Mg": 0, "Sr": 0, "La": 0, "Y": 0, "Sc": 0, "Ta": 34, "Ti": 0, "nitrogen": 10}, "nominal_atomic_percent": {"Si": 19.75, "Ta": 11.19, "Al": 1.98, "O": 60.38, "N": 6.71}, "method": "One small cell of this glass, which a learned potential quenched from the melt. r²SCAN in the DFT code relaxed the atoms without spin, in a cell whose volume the potential had set, and HSE06 was run on the result. A gap lies between a cell's highest filled and lowest empty levels at Γ, so tail and defect states count. The formation energy is from the elements' crystals and O₂ and N₂ molecules, with no correction. The quench is many orders of magnitude faster than any real melt's, and the glass has no hydrogen or pores, so a deposited film may be denser or lighter. This composition may crystallise, unmix or lose nitrogen when it is really melted.", "check_against_measurements": "None of these values has been checked against measurements.", "atoms_in_the_cell": {"Al": 1, "N": 6, "O": 47, "Si": 16, "Ta": 9}, "shows_crystalline_order": false, "formation_energy_ev_per_atom": -2.646, "r2scan_gap_ev": 3.22, "hse06_gap_ev": 4.176, "relaxation": {"converged": true, "steps": 10, "energy_change_ev": -0.298, "largest_force_left_ev_per_angstrom": 0.035}, "structure_from_the_learned_potential": {"cubic_cell_side_angstrom": 10.697, "positions_angstrom": {"Al": [[0.602, 3.724, 3.371]], "N": [[0.247, 10.465, 10.685], [9.72, 7.288, 0.582], [4.099, 3.778, 8.726], [5.576, 3.604, 6.321], [10.212, 2.516, 9.589], [9.967, 9.53, 6.88]], "O": [[7.295, 5.955, 0.807], [3.079, 6.308, 8.225], [1.701, 8.873, 8.052], [5.902, 1.787, 8.32], [7.534, 8.303, 10.083], [4.087, 8.236, 3.045], [8.528, 4.951, 8.341], [6.301, 3.418, 10.387], [1.45, 7.654, 10.596], [7.429, 2.796, 2.118], [0.532, 5.376, 9.657], [7.234, 0.259, 6.417], [10.459, 4.373, 1.857], [4.606, 4.256, 1.58], [3.533, 5.696, 3.435], [0.493, 6.991, 2.685], [8.226, 10.526, 0.663], [7.575, 8.366, 1.993], [8.522, 3.338, 5.305], [6.527, 4.904, 3.306], [9.839, 9.539, 2.488], [10.681, 3.603, 6.889], [0.096, 6.884, 7.498], [0.369, 5.094, 4.439], [8.317, 10.581, 8.746], [0.077, 2.424, 4.421], [4.218, 0.737, 6.14], [0.87, 0.636, 8.213], [5.966, 10.393, 10.192], [7.714, 0.21, 3.197], [3.947, 8.847, 5.635], [7.393, 5.654, 5.977], [5.615, 1.01, 1.937], [4.331, 1.64, 10.434], [1.793, 10.412, 5.923], [2.25, 3.49, 2.824], [4.362, 6.086, 5.891], [6.311, 2.079, 4.389], [9.855, 7.395, 5.104], [9.488, 1.371, 6.658], [1.741, 7.317, 4.965], [8.306, 7.508, 7.382], [2.295, 5.473, 1.103], [3.385, 10.64, 3.766], [3.918, 10.069, 1.108], [1.795, 9.279, 2.197], [6.15, 6.052, 8.24]], "Si": [[3.31, 10.31, 5.357], [3.331, 9.577, 2.522], [9.731, 7.845, 6.668], [5.116, 2.702, 9.472], [8.033, 7.429, 0.695], [8.699, 0.035, 7.138], [3.159, 4.668, 2.241], [7.61, 6.059, 7.534], [0.132, 0.979, 9.6], [9.932, 2.643, 5.753], [7.507, 9.938, 10.021], [8.308, 9.831, 2.144], [0.386, 6.675, 4.293], [6.788, 1.515, 2.913], [4.98, 0.431, 0.56], [0.904, 10.043, 7.22]], "Ta": [[1.536, 7.127, 8.752], [3.571, 7.19, 4.612], [0.405, 5.901, 1.032], [6.877, 4.147, 4.977], [0.327, 8.963, 1.078], [5.814, 1.613, 6.452], [6.475, 4.321, 1.376], [4.64, 5.115, 7.577], [10.196, 4.092, 8.636]]}}, "structure_relaxed_by_dft": {"cubic_cell_side_angstrom": 10.697, "positions_angstrom": {"Al": [[0.626, 3.665, 3.402]], "N": [[0.295, 10.485, 10.662], [9.749, 7.323, 0.609], [4.183, 3.869, 8.777], [5.53, 3.62, 6.318], [10.217, 2.543, 9.611], [9.935, 9.522, 6.851]], "O": [[7.31, 5.963, 0.863], [3.03, 6.285, 8.07], [1.648, 8.858, 7.987], [5.818, 1.808, 8.279], [7.535, 8.303, 10.119], [4.179, 8.257, 3.057], [8.518, 4.969, 8.408], [6.309, 3.402, 10.445], [1.475, 7.673, 10.534], [7.437, 2.856, 2.2], [0.59, 5.357, 9.608], [7.207, 0.252, 6.416], [10.481, 4.37, 1.884], [4.585, 4.254, 1.567], [3.433, 5.712, 3.407], [0.531, 6.894, 2.72], [8.24, 10.539, 0.664], [7.598, 8.404, 2.019], [8.455, 3.254, 5.293], [6.404, 4.937, 3.341], [9.885, 9.556, 2.462], [10.62, 3.623, 6.88], [0.028, 6.876, 7.552], [0.368, 5.019, 4.479], [8.296, 10.554, 8.735], [0.053, 2.373, 4.443], [4.177, 0.772, 6.087], [0.841, 0.653, 8.186], [5.983, 10.427, 10.188], [7.773, 0.254, 3.203], [3.832, 8.87, 5.631], [7.479, 5.602, 6.001], [5.667, 1.025, 1.92], [4.315, 1.664, 10.441], [1.737, 10.48, 5.897], [2.256, 3.453, 2.807], [4.619, 6.16, 5.765], [6.269, 2.067, 4.393], [9.9, 7.344, 5.121], [9.467, 1.367, 6.695], [1.788, 7.223, 5.019], [8.265, 7.516, 7.366], [2.281, 5.453, 1.077], [3.343, 10.648, 3.737], [3.939, 10.081, 1.106], [1.852, 9.18, 2.187], [6.15, 6.016, 8.243]], "Si": [[3.252, 10.333, 5.328], [3.377, 9.554, 2.519], [9.707, 7.822, 6.665], [5.132, 2.721, 9.503], [8.058, 7.441, 0.741], [8.672, 0.025, 7.135], [3.129, 4.662, 2.224], [7.615, 6.046, 7.556], [0.147, 1.01, 9.597], [9.889, 2.629, 5.755], [7.513, 9.935, 10.039], [8.346, 9.858, 2.149], [0.437, 6.595, 4.331], [6.809, 1.531, 2.931], [4.997, 0.451, 0.56], [0.872, 10.058, 7.192]], "Ta": [[1.524, 7.122, 8.732], [3.626, 7.19, 4.591], [0.409, 5.874, 1.06], [6.836, 4.172, 4.986], [0.373, 8.993, 1.06], [5.792, 1.596, 6.417], [6.453, 4.341, 1.427], [4.618, 5.144, 7.549], [10.2, 4.113, 8.631]]}}, "run_times": ["a learned potential's quench at 7 K/ps in LAMMPS, 4 melts to a run, 4 runs (401 atoms): 3,564 to 4,106 s each on 4 vCPUs (AMD EPYC).", "a learned potential's quench of 6 small cells in LAMMPS (79 atoms): 267 s on 4 vCPUs (AMD EPYC).", "r²SCAN relaxation, 6 runs (79 to 82 atoms): 32 to 123 s each on 16 vCPUs (AMD EPYC, Intel Xeon).", "r²SCAN single point, 6 runs (79 to 82 atoms): 12 to 17 s each on 16 vCPUs (Intel Xeon).", "HSE06 single point, 6 runs (79 to 82 atoms): 28 to 49 s each on 16 vCPUs (Intel Xeon)."]}